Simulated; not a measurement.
{"property": "how strain changes a point defect's energies", "host": "monoclinic ZrO2", "formula": "ZrO2", "defect": "Ca on a site of Zr paired with Ti on a site of Zr", "symbol": "Ca_Zr–Ti_Zr", "method": "Plane-wave PAW DFT, in a supercell of 144 sites with one k-point away from Γ, Gaussian smearing of 0.01 eV and no symmetry, at 0 K and without vibrations, dispersion or spin–orbit coupling. Each charge starts from its own lowest site, structure and spin, which a search of many sites, rebonded shapes and random moves had found in r²SCAN and HSE06, without strain and with an older build. HSE06 relaxed the atoms to 0.005 eV/Å without strain, and to 0.01 at each strain of the series. DD-r²SCAN and r²SCAN each moved the atoms again, without strain. Each method has its own lattice and elastic constants, and its cutoff's middle is 510 eV in HSE06, 570 eV in DD-r²SCAN and 570 eV in r²SCAN. DD-r²SCAN is a dielectric-dependent global hybrid on r²SCAN, whose 20.6% of exact exchange is the inverse of r²SCAN's optical permittivity. Each relaxed cell was searched for lower electronic states, with an open shell's net spin held. A strained one starts from the unstrained structure and magnetic order, so another form may come lower under strain. Dipoles come from the stress less the perfect supercell's, averaged over the defect's own symmetry. Charged formation energies have Kumagai and Oba's correction, with r²SCAN's static permittivity and its slope in the strain. Their dipoles take the band edge's own slope, in place of the program's estimated offset.", "known_error": "Against measurements, and as a share of their mean size, HSE06 missed the volumes of 12 dopants in Si, Ge, GaAs and diamond by 20% on average, the pressure shifts of 16 levels in Si, Ge, GaAs and InP by 19%, and the traceless dipoles of 6 defects in Si and diamond by 26%, with every clear sign right. Most of those levels' shifts are largely the band's own. No other host was checked, and so no oxide or nitride.", "definitions": "Strain and stress are positive in tension. The conventional cell's a lies along x and its b in the plane of x and y, and tensors are listed as xx, yy, zz, yz, xz and xy. The elastic dipole is minus the formation energy's slope in the strain, with the atoms' chemical potentials fixed. The relaxation volume is that energy's slope in the pressure, where 1 Å³ is 6.24 meV/GPa. It's the crystal's change of volume at a fixed number of sites. An atom's listed neighbours are only its nearest, and may leave out bonds that are over about a tenth longer. A charged defect's values depend on where its electrons go, and have the Fermi level tied to the valence band's top unless they name the conduction band. Where a strain splits either edge, dipoles and slopes take its mean, while the series takes the highest valence state and the lowest conduction one. Under biaxial strain the crystal is a film on the named plane with a free face, and under uniaxial stress a bar along the named direction with free sides, both by linear elasticity. The values hold only for the printed form and its copies under the host's symmetry. Any form on an unlike site or along an unlike bond wasn't strained, though it can lie close in energy and have slopes of the other sign.", "notes": ["At the charge -3: In the search this pair lay above its separated parts at every Fermi level, so it isn't bound, and would last only while they can't move.", "By the search it can also take the charge 0 and +1, at which it wasn't strained.", "All the methods share a supercell and k-point that needn't have the host's symmetry. Where an unpaired electron has nearly equal orbitals to choose from, that can pick one or turn the dipole."], "host_crystal": {"space_group": "P2_1/c", "a_b_c_Å": {"HSE06": [5.15, 5.197, 5.323], "DD-r²SCAN": [5.135, 5.199, 5.305], "r²SCAN": [5.153, 5.225, 5.33]}, "β_in_HSE06_degrees": 99.6, "volume_per_atom_Å3": {"HSE06": 11.71, "DD-r²SCAN": 11.65, "r²SCAN": 11.8}, "bulk_modulus_GPa": {"HSE06": 203, "DD-r²SCAN": 185, "r²SCAN": 176}, "elastic_constants_in_HSE06_GPa": {"C11": 344, "C12": 177, "C13": 107, "C15": 45, "C22": 393, "C23": 170, "C25": -6, "C33": 293, "C35": 1, "C44": 87, "C46": -10, "C55": 92, "C66": 130}, "band_gap_eV": {"HSE06": 5.3, "DD-r²SCAN": 6.02, "r²SCAN": 4.15}, "gap_under_pressure_meV_per_GPa": {"HSE06": -3.6, "DD-r²SCAN": 1.9, "r²SCAN": 0.8}, "dipole_to_add_per_unit_charge_for_the_conduction_band_in_HSE06_eV": [0.1, 3.7, -3.5, 0.0, -2.1, 0.0]}, "states": [{"charge": -2, "net_spin_μB": 0, "structure_in_HSE06": {"point_group_within_0.1_Å": "1", "in_words": "One Ti has 5 O at 1.76 to 2.11 Å and 1 O at 2.28 Å, and lies 0.16 Å from a site of Zr, which in the perfect crystal has 7 neighbours at a mean 2.15 Å. One Ca has 7 O at 2.21 to 2.44 Å, and lies on a site of Zr, which in the perfect crystal has 7 neighbours at a mean 2.15 Å. The host's other largest moves are O by 0.34 Å.", "nearest_atoms_Å": ["Ca -1.38 1.27 0.25", "Ti 1.37 -1.27 -0.26", "O 0.54 0.03 0.59", "O -0.17 -2.36 -0.49", "O 0.73 -0.60 -2.03", "O 2.13 -2.58 1.17", "O 2.98 -0.18 -1.08", "O -0.18 2.96 -0.53", "O -2.16 -0.23 -1.25", "O 2.60 -2.81 -1.41", "O -0.58 2.05 2.25", "O -2.63 -0.28 1.52", "O -3.08 2.53 1.33", "O -2.62 2.47 -1.47"]}, "Bader_charges_and_volumes_in_HSE06": "Ti +2.40 e and 7.1 Å³; Ca +1.60 e and 10.7 Å³; the perfect host's O -1.36 e and 12.7 Å³; the perfect host's Zr +2.73 e and 9.8 Å³", "elastic_dipole_eV": {"HSE06": [10.9, 1.2, 2.3, 1.7, 1.6, 4.9], "DD-r²SCAN": [11.7, 0.2, 4.7, 1.6, 1.1, 4.9], "r²SCAN": [10.6, 0.2, 3.7, 1.5, 0.9, 4.2]}, "relaxation_volume_Å3": {"HSE06": 4.2, "DD-r²SCAN": 6.4, "r²SCAN": 5.8}, "relaxation_volume_with_the_Fermi_level_at_the_conduction_band_Å3": {"HSE06": 5.4, "DD-r²SCAN": 5.7, "r²SCAN": 5.5}, "slopes_of_the_formation_energy": {"meV_per_%_of_biaxial_strain": {"(0 0 1)": {"HSE06": -92, "DD-r²SCAN": -68, "r²SCAN": -68}}, "meV_per_%_of_strain_under_uniaxial_stress": {"[1 0 0]": {"HSE06": -93, "DD-r²SCAN": -109, "r²SCAN": -99}}}}, {"charge": -3, "net_spin_μB": 1, "structure_in_HSE06": {"point_group_within_0.04_Å": "1", "in_words": "One Ca has 7 O at 2.21 to 2.44 Å, and lies on a site of Zr, which in the perfect crystal has 7 neighbours at a mean 2.15 Å. One Ti has 6 O at 1.88 to 2.27 Å, and lies on a site of Zr, which in the perfect crystal has 7 neighbours at a mean 2.15 Å. The largest moments, in μB, are 0.87 on Ti.", "nearest_atoms_Å": ["Ca 1.41 -1.26 -0.24", "Ti -1.40 1.26 0.25", "O -0.49 -0.15 -0.61", "O 0.25 2.41 0.51", "O -0.70 0.60 2.08", "O -3.05 0.15 1.16", "O -2.12 2.72 -1.25", "O 0.23 -2.97 0.52", "O -2.57 2.83 1.41", "O 2.20 0.24 1.26", "O 0.63 -2.05 -2.27", "O 2.67 0.30 -1.51", "O 3.13 -2.52 -1.32", "O 2.65 -2.46 1.48"]}, "Bader_charges_and_volumes_in_HSE06": "Ca +1.59 e and 10.6 Å³; Ti +2.07 e and 8.4 Å³", "elastic_dipole_eV": {"HSE06": [18.0, 6.5, 2.0, 0.2, 1.0, 3.6], "DD-r²SCAN": [19.4, 5.8, 5.3, 0.0, 0.6, 3.5], "r²SCAN": [17.5, 4.7, 4.3, 0.0, 0.3, 3.5]}, "relaxation_volume_Å3": {"HSE06": 7.0, "DD-r²SCAN": 9.7, "r²SCAN": 9.0}, "relaxation_volume_with_the_Fermi_level_at_the_conduction_band_Å3": {"HSE06": 8.7, "DD-r²SCAN": 8.8, "r²SCAN": 8.7}, "slopes_of_the_formation_energy": {"meV_per_%_of_biaxial_strain": {"(0 0 1)": {"HSE06": -222, "DD-r²SCAN": -197, "r²SCAN": -177}}, "meV_per_%_of_strain_under_uniaxial_stress": {"[1 0 0]": {"HSE06": -147, "DD-r²SCAN": -164, "r²SCAN": -151}}}}], "levels": [{"transition": "(-2/-3)", "above_the_valence_band_eV": {"HSE06": 4.36, "DD-r²SCAN": 4.68, "r²SCAN": 3.88}, "growth_of_its_distance_from_the_valence_band_meV_per_GPa": {"HSE06": 17, "DD-r²SCAN": 21, "r²SCAN": 20}, "growth_of_its_distance_from_the_conduction_band_meV_per_GPa": {"HSE06": -21, "DD-r²SCAN": -19, "r²SCAN": -20}}], "agreement_of_the_methods": "Each of the defect's volumes and slopes has 3 methods. Of the 10 that aren't close to zero, they agree on every sign, and their range is a median 16% of the largest size. They agree on the order of the charges' volumes.", "series_in_HSE06": {"hydrostatic_pressure": {"volume_change_%": [-1.5, 0.0, 1.5], "pressure_GPa": [2.91, 0.0, -3.05], "band_gap_eV": [5.294, 5.296, 5.311], "charge_-2": {"change_in_formation_energy_meV": [96, 0, -73], "mean_distance_from_Ti_to_its_2_nearest_O_Å": [1.83, 1.829, 1.831], "mean_distance_from_Ca_to_its_7_nearest_O_Å": [2.304, 2.322, 2.339]}, "charge_-3": {"change_in_formation_energy_meV": [159, 0, -125], "mean_distance_from_Ca_to_its_7_nearest_O_Å": [2.303, 2.317, 2.335], "mean_distance_from_Ti_to_its_3_nearest_O_Å": [2.002, 1.994, 1.987]}, "(-2/-3)_above_the_valence_band_eV": [4.422, 4.358, 4.307]}, "biaxial_strain_on_(0 0 1)": {"strain_%": [-2.0, -1.0, 0.0, 1.0, 2.0], "stress_GPa": [-8.19, -4.09, 0.0, 3.97, 7.74], "volume_change_per_unit_strain": 1.05, "band_gap_eV": [5.553, 5.396, 5.296, 5.226, 5.17], "rise_of_the_valence_top_beyond_its_mean_slope_meV": [-42, -12, 0, -10, -36], "charge_-2": {"change_in_formation_energy_meV": [218, 104, 0, -86, -164], "mean_distance_from_Ti_to_its_2_nearest_O_Å": [1.817, 1.822, 1.829, 1.836, 1.844], "mean_distance_from_Ca_to_its_7_nearest_O_Å": [2.303, 2.312, 2.322, 2.332, 2.343]}, "charge_-3": {"change_in_formation_energy_meV": [512, 244, 0, -206, -385], "mean_distance_from_Ca_to_its_7_nearest_O_Å": [2.3, 2.308, 2.317, 2.328, 2.339], "mean_distance_from_Ti_to_its_3_nearest_O_Å": [1.971, 1.981, 1.994, 2.008, 2.022]}, "(-2/-3)_above_the_valence_band_eV": [4.652, 4.498, 4.358, 4.239, 4.137]}, "uniaxial_stress_along_[1 0 0]": {"strain_%": [-1.0, 0.0, 1.0], "stress_GPa": [-2.3, 0.0, 2.43], "volume_change_per_unit_strain": 0.47, "band_gap_eV": [5.296, 5.296, 5.285], "charge_-2": {"change_in_formation_energy_meV": [95, 0, -94], "mean_distance_from_Ti_to_its_2_nearest_O_Å": [1.827, 1.829, 1.83], "mean_distance_from_Ca_to_its_7_nearest_O_Å": [2.317, 2.322, 2.327]}, "charge_-3": {"change_in_formation_energy_meV": [150, 0, -151], "mean_distance_from_Ca_to_its_7_nearest_O_Å": [2.314, 2.317, 2.322], "mean_distance_from_Ti_to_its_3_nearest_O_Å": [1.998, 1.994, 1.99]}, "(-2/-3)_above_the_valence_band_eV": [4.413, 4.358, 4.301]}}, "run_times": ["HSE06 relaxation and search for lower states of the perfect supercell, in the DFT code (144 atoms): 37 s on one H200.", "HSE06 relaxation and search for lower states, in the DFT code, 2 runs (144 atoms): 45 to 52 s each on one H100.", "HSE06 relaxations and searches for lower states under strain of the perfect supercell, in the DFT code, 2 runs (144 atoms): 54 to 107 s each on one H100.", "HSE06 relaxations and searches for lower states under strain of the perfect supercell, in the DFT code (144 atoms): 51 s on one H200.", "HSE06 relaxations and searches for lower states under strain, in the DFT code, 2 runs (144 atoms): 231 to 342 s each on one H100.", "DD-r²SCAN relaxation and search for lower states of the perfect supercell, in the DFT code (144 atoms): 49 s on one H200.", "DD-r²SCAN relaxation and search for lower states, in the DFT code, 2 runs (144 atoms): 45 to 66 s each on one H100.", "r²SCAN relaxation and search for lower states of the perfect supercell, in the DFT code (144 atoms): 147 s on 8 vCPUs (AMD EPYC).", "r²SCAN relaxation and search for lower states, in the DFT code, 2 runs (144 atoms): 239 to 519 s each on 8 vCPUs (AMD EPYC 9755)."]}